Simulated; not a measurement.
{"formula": "RaPb2BrF5", "space_group": "P4/nmm", "property": "orbital make-up of the electronic states", "method": {"name": "r²SCAN, with Löwdin's projections of the states", "program": "our DFT code", "known_error": "In our tests on 61 crystals, our DFT code and VASP agreed within 0.05 eV on a centre and 1 point on a share nine times in ten, but another choice of orbitals often changes a share by 10 to 60% of itself, and typically moves a centre by 0.1 eV, or by 0.3 for an early metal's d and 0.7 for a metal's p."}, "notes": ["Our DFT code projects the states on free atoms' orbitals, made orthogonal by Löwdin's method, and our own script averages over energy, so counts and shares are approximate.", "A shell's centre is the mean energy of the middle 80% of its filled states, over all its element's atoms, and its marks are the means around their 10% and 90% points. Its count includes its share of the bonds, so a formally empty shell has one too.", "What a shell has below the lowest energy that is counted, as in the 2s bands of N, O and F, is left out, so its count can be short.", "Energies are from the valence-band top, and states are counted down to −12 eV, or −17 for Pb 6s. A shell may have gaps between its marks, so its centre is a mean and needn't be a level. Weight in a distant band can pull a mark far out, and the centre too.", "The shares of the highest filled and the lowest empty state are means over any states that are degenerate with them. Those within 0.3 eV can differ, since a flatter band nearby can outweigh that state.", "The rest of the states lies in shells that aren't named, such as most elements' outer s, or in no orbital, as between the atoms. Most metals' empty p shells aren't projected on, so their neighbours' counts and shares take in part of that weight.", "The empty d shell of Ra is projected on for the shares, and not for the counts.", "The d shell of Ra is wide enough to take in part of the neighbours' states, so its weight in the filled states can be too high.", "These states are calculated without spin–orbit coupling, which would split Br 4p and Pb 6p.", "The remaining notes are on the crystal's structure and ground state.", "Nearly all the compounds of Ra from which the hull is built are copies of like elements' compounds, so a missing competing phase is likelier than usual.", "Without spin–orbit coupling, the gap in r²SCAN of a halide of Tl or Pb is typically about 10% too narrow.", "With spin–orbit coupling a gap in r²SCAN is usually too narrow, so it needn't be nearer the real one than the gap without."], "values": {"filled_shells": {"Pb 6s": {"electrons_per_atom": 1.9, "centre_eV": -5.13, "lower_mark_eV": -7.2, "upper_mark_eV": -0.7}, "Pb 6p": {"electrons_per_atom": 0.8, "centre_eV": -3.1, "lower_mark_eV": -4.3, "upper_mark_eV": -1.0}, "Br 4p": {"electrons_per_atom": 5.5, "centre_eV": -0.63, "lower_mark_eV": -2.0, "upper_mark_eV": -0.2}, "F 2p": {"electrons_per_atom": 5.7, "centre_eV": -3.03, "lower_mark_eV": -4.8, "upper_mark_eV": -1.9}}, "shares_within_0.3_eV_of_the_valence_band_top_percent": {"Br 4p": 72, "Pb 6s": 15, "F 2p": 11, "Pb 6p": 1, "the rest": 1}, "shares_within_0.3_eV_of_the_conduction_band_bottom_percent": {"Pb 6p": 75, "F 2p": 5, "Pb 6s": 4, "Br 4p": 1, "the rest": 15}, "shares_of_the_highest_filled_state_percent": {"Br 4p": 59, "Pb 6s": 23, "F 2p": 17, "the rest": 1}, "shares_of_the_lowest_empty_state_percent": {"Pb 6p": 76, "F 2p": 4, "Pb 6s": 4, "the rest": 16}}, "structure": {"origin_choice": 2, "cell": {"a": 5.995, "c": 9.881}, "sites": [["Ra", "2a", 0.75, 0.25, 0], ["Pb", "2c", 0.25, 0.25, 0.2779], ["Pb", "2c", 0.25, 0.25, 0.6758], ["Br", "2b", 0.75, 0.25, 0.5], ["F", "2c", 0.25, 0.25, 0.0431], ["F", "8j", 0.0159, 0.0159, 0.8073]], "relaxed_in": "r²SCAN", "starting_structure": "a guess, made by putting other elements into another crystal's structure, with its cell estimated from like compounds, by learned potentials and a fit to DFT's volumes"}, "ground_state": {"method": "r²SCAN", "program": "our DFT code", "energy_above_hull_meV_per_atom": 0, "magnetic_order": "none"}, "run_times": {"this_property": ["Our DFT code, r²SCAN single point with density of states, 2 runs (18 atoms, 75 k-points, 600-point k-mesh for the density of states): 35 to 37 s each on 16 vCPUs (Intel Xeon).", "Of these, the runs added for the analysis of the shells (methods run: r²SCAN) used 9.3 vCPU-minutes.", "Of these, the runs added for the analysis of the band edges (methods run: r²SCAN) used 9.9 vCPU-minutes.", "A calculation may also rest on runs that weren't added for it."]}}